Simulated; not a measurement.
{"material": "amorphous Si₉₃Ti₇ oxynitride with 40% N", "family": "silicate, aluminate and oxynitride glasses", "design": {"Al": 0, "Mg": 0, "Sr": 0, "La": 0, "Y": 0, "Sc": 0, "Ta": 0, "Ti": 7, "nitrogen": 40}, "nominal_atomic_percent": {"Si": 34.88, "Ti": 2.62, "O": 37.5, "N": 25.0}, "method": "One small cell of this glass, which a learned potential quenched from the melt. r²SCAN in the DFT code relaxed the atoms without spin, in a cell whose volume the potential had set, and HSE06 was run on the result. A gap lies between a cell's highest filled and lowest empty levels at Γ, so tail and defect states count. The formation energy is from the elements' crystals and O₂ and N₂ molecules, with no correction. The quench is many orders of magnitude faster than any real melt's, and the glass has no hydrogen or pores, so a deposited film may be denser or lighter. This composition may crystallise, unmix or lose nitrogen when it is really melted.", "check_against_measurements": "None of these values has been checked against measurements.", "atoms_in_the_cell": {"N": 20, "O": 30, "Si": 28, "Ti": 2}, "shows_crystalline_order": false, "formation_energy_ev_per_atom": -2.07, "r2scan_gap_ev": 1.392, "hse06_gap_ev": 2.464, "relaxation": {"converged": true, "steps": 11, "energy_change_ev": -0.181, "largest_force_left_ev_per_angstrom": 0.056}, "structure_from_the_learned_potential": {"cubic_cell_side_angstrom": 10.051, "positions_angstrom": {"N": [[9.619, 0.168, 5.896], [6.541, 7.903, 7.331], [6.366, 2.449, 8.505], [3.55, 2.394, 2.131], [6.689, 5.715, 5.226], [0.295, 8.633, 3.526], [5.772, 7.55, 0.022], [2.955, 6.716, 9.17], [0.279, 5.807, 9.084], [1.489, 4.423, 3.285], [8.452, 7.829, 9.583], [3.618, 0.028, 4.048], [1.354, 1.376, 2.995], [2.752, 7.252, 3.818], [6.858, 6.318, 2.424], [7.938, 1.256, 0.77], [8.305, 0.437, 3.791], [1.151, 4.201, 5.717], [5.985, 3.671, 1.015], [8.122, 7.732, 4.896]], "O": [[2.17, 4.134, 8.107], [7.768, 4.695, 9.242], [2.181, 4.504, 0.601], [5.412, 4.243, 3.482], [0.423, 6.916, 1.41], [2.339, 8.976, 1.917], [9.595, 0.684, 8.682], [4.721, 7.947, 5.542], [4.462, 5.778, 1.327], [0.465, 2.378, 0.496], [9.198, 2.923, 4.417], [2.461, 7.071, 6.571], [5.534, 0.504, 6.57], [6.146, 1.522, 2.743], [8.55, 6.045, 7.092], [9.25, 5.555, 3.856], [7.157, 9.035, 1.964], [6.748, 9.821, 8.876], [7.62, 1.979, 6.114], [3.201, 2.664, 4.716], [9.601, 3.622, 7.715], [1.399, 9.074, 7.86], [4.828, 8.171, 2.492], [5.18, 5.089, 8.906], [4.006, 8.86, 7.859], [0.106, 9.889, 1.095], [5.227, 1.159, 0.411], [3.821, 5.221, 5.222], [1.346, 1.74, 7.172], [5.467, 3.309, 6.095]], "Si": [[7.712, 6.33, 3.926], [2.512, 4.103, 4.682], [2.645, 7.975, 7.94], [1.023, 9.846, 2.444], [6.158, 7.797, 1.699], [9.697, 7.013, 0.03], [5.476, 4.544, 5.075], [5.155, 2.234, 1.636], [6.304, 3.965, 9.376], [0.099, 4.206, 4.333], [6.187, 2.009, 6.827], [1.922, 5.272, 9.263], [1.075, 3.347, 7.202], [5.238, 8.944, 6.786], [6.97, 8.21, 8.998], [8.725, 1.48, 5.076], [2.998, 1.462, 3.551], [3.463, 8.735, 3.114], [7.431, 6.912, 6.292], [7.409, 0.564, 2.329], [5.711, 5.007, 2.062], [9.021, 5.034, 8.265], [0.48, 0.338, 7.387], [9.101, 9.133, 4.574], [4.564, 6.343, 9.819], [9.565, 1.079, 0.219], [6.641, 1.154, 9.647], [3.447, 6.965, 5.304]], "Ti": [[0.986, 6.905, 3.149], [1.775, 3.046, 1.69]]}}, "structure_relaxed_by_dft": {"cubic_cell_side_angstrom": 10.051, "positions_angstrom": {"N": [[9.6, 0.139, 5.916], [6.545, 7.92, 7.335], [6.367, 2.451, 8.502], [3.572, 2.409, 2.151], [6.65, 5.707, 5.241], [0.295, 8.639, 3.581], [5.79, 7.551, 0.007], [2.958, 6.715, 9.153], [0.279, 5.794, 9.051], [1.484, 4.455, 3.284], [8.464, 7.834, 9.54], [3.634, 0.046, 4.043], [1.387, 1.375, 2.965], [2.864, 7.254, 3.846], [6.82, 6.325, 2.436], [7.942, 1.254, 0.772], [8.324, 0.42, 3.789], [1.126, 4.218, 5.717], [5.989, 3.669, 1.006], [8.077, 7.714, 4.901]], "O": [[2.162, 4.119, 8.097], [7.753, 4.705, 9.223], [2.209, 4.48, 0.568], [5.385, 4.256, 3.474], [0.435, 6.907, 1.344], [2.226, 8.792, 2.04], [9.601, 0.668, 8.71], [4.743, 7.943, 5.569], [4.466, 5.791, 1.319], [0.474, 2.377, 0.526], [9.252, 2.882, 4.427], [2.463, 7.092, 6.578], [5.532, 0.502, 6.555], [6.158, 1.52, 2.761], [8.53, 6.033, 7.078], [9.154, 5.489, 3.866], [7.183, 9.034, 1.954], [6.753, 9.844, 8.86], [7.63, 1.967, 6.119], [3.179, 2.681, 4.73], [9.581, 3.614, 7.708], [1.397, 9.069, 7.873], [4.828, 8.258, 2.41], [5.182, 5.1, 8.9], [4.006, 8.873, 7.866], [0.1, 9.888, 1.124], [5.242, 1.136, 0.436], [3.816, 5.208, 5.259], [1.303, 1.74, 7.142], [5.457, 3.277, 6.071]], "Si": [[7.681, 6.308, 3.938], [2.48, 4.114, 4.685], [2.648, 7.989, 7.944], [0.984, 9.863, 2.482], [6.17, 7.81, 1.686], [9.709, 7.02, 10.024], [5.453, 4.533, 5.071], [5.171, 2.229, 1.646], [6.297, 3.97, 9.368], [0.083, 4.227, 4.324], [6.192, 1.999, 6.827], [1.922, 5.26, 9.247], [1.055, 3.349, 7.197], [5.239, 8.955, 6.801], [6.976, 8.236, 8.99], [8.736, 1.465, 5.075], [3.006, 1.474, 3.557], [3.506, 8.74, 3.153], [7.4, 6.898, 6.299], [7.417, 0.563, 2.332], [5.703, 5.008, 2.05], [9.006, 5.025, 8.248], [0.463, 0.332, 7.402], [9.07, 9.107, 4.605], [4.568, 6.354, 9.813], [9.579, 1.084, 0.242], [6.641, 1.162, 9.661], [3.479, 6.959, 5.345]], "Ti": [[1.167, 7.091, 3.004], [1.795, 3.06, 1.691]]}}, "run_times": ["a learned potential's quench at 7 K/ps in LAMMPS, 4 melts to a run, 4 runs (400 atoms): 7,443 to 7,630 s each on 4 vCPUs (AMD EPYC).", "a learned potential's quench of 6 small cells in LAMMPS (80 atoms): 366 s on 4 vCPUs (AMD EPYC).", "r²SCAN relaxation, 6 runs (80 atoms): 34 to 71 s each on 16 vCPUs (Intel Xeon).", "r²SCAN single point, 6 runs (80 atoms): 6 to 10 s each on 16 vCPUs (Intel Xeon).", "HSE06 single point, 6 runs (80 atoms): 18 to 31 s each on 16 vCPUs (Intel Xeon)."]}